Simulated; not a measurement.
{"property": "nucleation of a metal on a surface: a small cluster, flat against heaped", "metal": "Rh", "atoms": 5, "substrate": "bare MgO(100)", "series": ["Rh clusters on bare MgO(100), by the number of atoms", "Clusters of 5 atoms on bare MgO(100), by the metal", "Clusters of 5 Rh atoms, by the substrate"], "slab": "The slab was cut from the bulk crystal, with 3 planes, of which the lowest is held. Its back is bare and relaxed. Its cell has 96 atoms.", "method": "Plane-wave PAW DFT, with a dipole correction, a 2×2 k-mesh shifted off Γ and 0.03 eV of Gaussian smearing, from which the energies are extrapolated to none. r²SCAN+rVV10 (cutoff 570 eV) chose the structures. PBEsol (510 eV) and rev-vdW-DF2 (510 eV) relaxed those again wherever they give a value, with no wider search. All are on r²SCAN+rVV10's lattice. In the DFT code each final energy had a search for lower electronic states with collinear spins, which doesn't try every magnetic order. There is no spin–orbit, zero-point or thermal term, and no vibrations were calculated. The free atom is in each method's lowest state, which needn't be the real atom's.", "search": "The learned potentials PET-MAD-S v1.6.0 and PET-OMat-S v1.0.0 (with D3) and a third one relaxed 470 random, grown and altered starts, and any that split or came within 4.3 Å of its periodic image was dropped. r²SCAN+rVV10 at 450 eV on a 1×1 k-mesh shifted off Γ began to relax 22 of their low structures, and went on with 4, of which 3 had the full settings. A potential also chose some of the relaxations' steps, but every structure here ends on DFT's own forces (at most 0.06 eV/Å, or 0.08 in the other relaxed methods).", "definitions": "A cluster is heaped if an atom sits on top of others, or stands over 1.2 Å above one and clearly further from the slab, so an upright one counts. Any other is called flat, and can be tilted, puckered or even three-dimensional. Either may be a saddle. One under which a bond of the slab has parted counts apart, as reacted. Reactions, alloying and defects weren't searched for. But for their difference, the energies are of the lower of flat and heaped, and a positive binding is a gain.", "known_errors": "This method missed our own marks against measurements. In r²SCAN+rVV10, dimers' binding on metals had a median error of 47% (0.09 eV; always guessing the measured median gives 34%), too strong in 6 of 14, with the right sign in 10 of 11 changes over 0.1 eV. Lone atoms' binding, nearly all on metals, had a median error of 26% (0.53 eV; always guessing the measured median gives 15%), too strong in 21 of 26, with the right sign in 48 of 62 changes over 0.1 eV. Whether the flat cluster of six is the lower gave the observed wetting in 50 of 59 pairs, and wrongly said 'wets' in 9 and 'does not wet' in 0, while guessing that metals alone are wetted gets 50. No nitride, silica or passivated face was among these. A search of twice the effort from another seed, on 25 random pairs of this sort, ended over 0.1 eV lower for 8 of 129 structures and as much higher for 1 (by at most 1.2 eV, or 11% of that one's binding against free atoms). It found 6 forms that the first hadn't, and missed 3. With a denser mesh (and a metal one layer thicker) or a wider sheet, the binding per atom of 12 clusters of four against free atoms moved by at most 0.09 eV (2%). Heaped less flat moved by at most 0.11 eV (10% of its mean size), but for one case whose new search missed the lowest heap, by 2.0 eV.", "note": "Its flat form's atoms differ in height by 1.0 Å, so that form isn't a level layer.", "energies_eV": {"heaped less flat, for the whole cluster (positive if flat is lower)": {"r²SCAN+rVV10": -1.67, "PBEsol": -1.85, "rev-vdW-DF2": -1.69}, "binding per atom, against lone adatoms": {"r²SCAN+rVV10": 1.94, "PBEsol": 2.24, "rev-vdW-DF2": 2.06}, "binding of the last atom, against a lone adatom": {"r²SCAN+rVV10": 3.24, "PBEsol": 3.71, "rev-vdW-DF2": 3.3}, "energy per atom over the bulk metal": {"r²SCAN+rVV10": 2.33, "PBEsol": 2.46, "rev-vdW-DF2": 2.33}, "binding per atom, against free atoms": {"r²SCAN+rVV10": 3.45, "PBEsol": 4.21, "rev-vdW-DF2": 3.78}, "binding against two clusters, of 3 and 2 atoms": {"r²SCAN+rVV10": 3.98, "PBEsol": 4.52, "rev-vdW-DF2": 4.13}}, "agreement_on_the_sign": {"heaped less flat, for the whole cluster (positive if flat is lower)": "all 3 methods agree", "binding per atom, against lone adatoms": "all 3 methods agree"}, "structures_in_r²SCAN+rVV10": {"surface_cell_ang": [[11.87, 0.0], [0.0, 11.87]], "flat": {"shape": "planar", "raised_atoms": 0, "distances_between_neighbours_ang": [2.4, 2.4, 2.43, 2.43, 2.47, 2.6], "each_atom's_nearest_in_the_slab_ang": ["O 2.11", "O 2.30", "O 2.10", "O 2.30", "Mg 2.96"], "heights_over_the_clean_slab's_highest_atom_but_H_ang": [2.06, 2.24, 2.06, 2.24, 3.09], "largest_move_of_a_slab_atom_but_H_ang": 0.19, "bader_charge_e": -0.64, "atoms'_Hirshfeld_moments_muB": [1.0, 1.6, 1.0, 1.6, 1.5], "moment_of_the_cell_muB": 7.0, "highest_filled_and_lowest_empty_level_on_the_mesh_from_the_vacuum_eV": [-4.16, -3.62], "binding_within_the_cluster_lifted_off_and_frozen_eV": 11.53, "binding_of_that_frozen_cluster_to_the_slab_eV": 4.07, "distance_to_its_periodic_image_ang": 7.8, "atoms_from_its_middle_ang": ["Rh 1.82 -1.24 -0.28", "Rh -0.60 1.30 -0.10", "Rh 1.82 1.23 -0.28", "Rh -0.60 -1.30 -0.10", "Rh -2.43 0.00 0.76"], "nearest_slab_atoms_ang": ["O 2.16 1.52 -2.33", "O 2.16 -1.53 -2.33", "O -0.86 1.53 -2.38", "O -0.86 -1.53 -2.38", "Mg 0.57 0.00 -2.38", "Mg -2.41 0.00 -2.21", "Mg 0.62 3.04 -2.36", "Mg 0.62 -3.04 -2.36", "Mg 3.67 0.00 -2.35", "Mg 3.64 3.01 -2.38", "Mg 3.64 -3.01 -2.38", "Mg -2.36 2.99 -2.36", "Mg -2.36 -2.99 -2.36"]}, "heaped": {"shape": "three-dimensional", "raised_atoms": 1, "distances_between_neighbours_ang": [2.4, 2.4, 2.4, 2.4, 2.54, 2.54, 2.54, 2.54], "each_atom's_nearest_in_the_slab_ang": ["O 2.23", "Mg 4.09", "O 2.23", "O 2.23", "O 2.23"], "heights_over_the_clean_slab's_highest_atom_but_H_ang": [2.16, 4.05, 2.16, 2.16, 2.16], "largest_move_of_a_slab_atom_but_H_ang": 0.08, "bader_charge_e": -0.55, "atoms'_Hirshfeld_moments_muB": [1.2, -0.3, 1.2, 1.2, 1.2], "moment_of_the_cell_muB": 5.0, "highest_filled_and_lowest_empty_level_on_the_mesh_from_the_vacuum_eV": [-4.25, -3.72], "binding_within_the_cluster_lifted_off_and_frozen_eV": 13.07, "binding_of_that_frozen_cluster_to_the_slab_eV": 4.2, "distance_to_its_periodic_image_ang": 9.5, "atoms_from_its_middle_ang": ["Rh -1.20 -1.20 -0.38", "Rh 0.00 0.00 1.51", "Rh 1.20 -1.20 -0.38", "Rh -1.20 1.20 -0.38", "Rh 1.20 1.20 -0.38"], "nearest_slab_atoms_ang": ["O 1.53 -1.53 -2.56", "O -1.53 1.53 -2.56", "O -1.53 -1.53 -2.56", "O 1.53 1.53 -2.56", "Mg 0.00 0.00 -2.57", "Mg 0.00 -3.03 -2.53", "Mg -3.03 0.00 -2.53", "Mg 3.03 0.00 -2.53", "Mg 0.00 3.03 -2.53", "Mg -3.00 -3.00 -2.57", "Mg -3.00 3.00 -2.57", "Mg 3.00 3.00 -2.57", "Mg 3.00 -3.00 -2.57"]}}, "lone_adatom": {"binding_against_the_free_atom_eV": {"r²SCAN+rVV10": 1.52, "PBEsol": 1.97, "rev-vdW-DF2": 1.72}, "in_r²SCAN+rVV10": {"each_atom's_nearest_in_the_slab_ang": ["O 2.04"], "heights_over_the_clean_slab's_highest_atom_but_H_ang": [2.03], "largest_move_of_a_slab_atom_but_H_ang": 0.06, "bader_charge_e": -0.23, "atoms'_Hirshfeld_moments_muB": [1.1], "moment_of_the_cell_muB": 1.0, "highest_filled_and_lowest_empty_level_on_the_mesh_from_the_vacuum_eV": [-4.04, -3.1]}}, "free_atom's_unpaired_electrons": {"r²SCAN+rVV10": 3.0, "PBEsol": 3.0, "rev-vdW-DF2": 3.0, "HSE06+D3(BJ)": 3.0}, "bulk_metal_cohesive_energy_eV": {"r²SCAN+rVV10": 5.79, "PBEsol": 6.67, "rev-vdW-DF2": 6.11}, "clean_slab_in_r²SCAN+rVV10": {"band_edges_from_the_vacuum_on_a_2x2_mesh_through_Gamma_eV": [-5.46, -1.36]}, "other_runs": "Those of the lone adatom, the clean slab and the other references are in this pair's record of two atoms, and each smaller cluster's in its own.", "run_times": ["relaxations with a learned potential, and not DFT, 5 runs (101 atoms): 1 to 21 s each on one shared H100.", "search for a cluster's structures on the learned potential PET-MAD-S v1.6.0 (101 atoms): 515 s on 8 vCPUs (AMD EPYC).", "search for a cluster's structures on the learned potential PET-OMat-S v1.0.0 (101 atoms): 382 s on 8 vCPUs (AMD EPYC).", "r²SCAN+rVV10 points of a first look at a cluster, in the DFT code, 11 runs (101 atoms): 149 to 592 s each on 8 vCPUs (AMD EPYC, Intel Xeon).", "r²SCAN+rVV10 points of a first look at a cluster (first steps chosen on PET-MAD-S v1.6.0, corrected to them), in the DFT code, 7 runs (101 atoms): 278 to 604 s each on 8 vCPUs (AMD EPYC, Intel Xeon).", "r²SCAN+rVV10 points of a first look at a cluster (first steps chosen on PET-OMat-S v1.0.0, corrected to them), in the DFT code, 4 runs (101 atoms): 305 to 615 s each on 8 vCPUs (AMD EPYC, Intel Xeon).", "r²SCAN+rVV10 points that relax a cluster (first steps chosen on PET-OMat-S v1.0.0, corrected to them), in the DFT code (101 atoms): 534 s on 8 vCPUs (Intel Xeon).", "r²SCAN+rVV10 points that relax a cluster (first steps chosen on PET-MAD-S v1.6.0, corrected to them), in the DFT code, 3 runs (101 atoms): 69 to 450 s each on 8 vCPUs (AMD EPYC, Intel Xeon).", "r²SCAN+rVV10 points that relax a cluster, with the search for lower states (first steps chosen on PET-OMat-S v1.0.0, corrected to them), in the DFT code (101 atoms): 2,383 s on 16 vCPUs (AMD EPYC).", "r²SCAN+rVV10 points that relax a cluster, with the search for lower states (first steps chosen on PET-MAD-S v1.6.0, corrected to them), in the DFT code, 2 runs (101 atoms): 721 to 3,611 s each on 16 vCPUs (AMD EPYC).", "PBEsol points that relax a cluster, with the search for lower states (first steps chosen on PET-OMat-S v1.0.0, corrected to them), in the DFT code (101 atoms): 945 s on 16 vCPUs (AMD EPYC).", "rev-vdW-DF2 points that relax a cluster, with the search for lower states (first steps chosen on PET-OMat-S v1.0.0, corrected to them), in the DFT code (101 atoms): 1,172 s on 16 vCPUs (AMD EPYC).", "r²SCAN+rVV10 single points of a cluster lifted off its slab, with the search for lower states, in the DFT code, 2 runs (5 atoms): 613 to 1,040 s each on 8 vCPUs (Intel Xeon).", "PBEsol points that relax a cluster, with the search for lower states (first steps chosen on PET-MAD-S v1.6.0, corrected to them), in the DFT code (101 atoms): 591 s on 16 vCPUs (Intel Xeon).", "rev-vdW-DF2 points that relax a cluster, with the search for lower states (first steps chosen on PET-MAD-S v1.6.0, corrected to them), in the DFT code (101 atoms): 1,639 s on 16 vCPUs (Intel Xeon)."]}